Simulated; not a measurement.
{"formula": "SrCmI4", "space_group": "C2/c", "property": "orbital make-up of the electronic states", "method": {"name": "r²SCAN+rVV10, with Löwdin's projections of the states", "program": "our DFT code", "known_error": "In our tests on 61 crystals, our DFT code and VASP agreed within 0.05 eV on a centre and 1 point on a share nine times in ten, but another choice of orbitals often changes a share by 10 to 60% of itself, and typically moves a centre by 0.1 eV, or by 0.3 for an early metal's d and 0.7 for a metal's p."}, "notes": ["Our DFT code projects the states on free atoms' orbitals, made orthogonal by Löwdin's method, and our own script averages over energy, so counts and shares are approximate.", "A shell's centre is the mean energy of the middle 80% of its filled states, over all its element's atoms, and its marks are the means around their 10% and 90% points. Its count includes its share of the bonds, so a formally empty shell has one too.", "Energies are from the valence-band top, and states are counted down to −12 eV, or −17 for Cm 6d and I 5p. A shell may have gaps between its marks, so its centre is a mean and needn't be a level. Weight in a distant band can pull a mark far out, and the centre too.", "In reality the 5f states of Cm are much changed by spin–orbit coupling and by correlation, which are left out, so their figures are only a rough guide.", "The shares of the highest filled and the lowest empty state are means over any states that are degenerate with them. Those within 0.3 eV can differ, since a flatter band nearby can outweigh that state.", "The rest of the states lies in shells that aren't named, such as most elements' outer s, or in no orbital, as between the atoms. Most metals' empty p shells aren't projected on, so their neighbours' counts and shares take in part of that weight.", "The empty d shell of Sr is projected on for the shares, and not for the counts.", "The d shells of Sr and Cm are wide enough to take in part of the neighbours' states, so their weight in the filled states can be too high.", "These states are calculated without spin–orbit coupling, which would split I 5p.", "The remaining notes are on the crystal's structure and ground state.", "Nearly all the compounds of Cm from which the hull is built are copies of like elements' compounds, so a missing competing phase is likelier than usual.", "The ground state's band edges weren't searched for again with spin–orbit coupling, so its gap with that may be too wide. The ground state's two gaps alone don't show whether spin–orbit coupling has inverted the bands.", "With spin–orbit coupling a gap in r²SCAN+rVV10 is usually too narrow, unless the bands are inverted, so it needn't be nearer the real one than the gap without.", "r²SCAN+rVV10 can choose the wrong magnetic order, or give one to a crystal that really has none."], "caution": "The crystal's structure or ground state is in some doubt; see the notes after the results.", "structure": {"cell": {"a": 10.074, "b": 14.806, "c": 7.148, "beta": 123.13}, "sites": [["Sr", "4e", 0, 0.1364, 0.25], ["Cm", "4e", 0, 0.4991, 0.25], ["I", "8f", 0.122, 0.3232, 0.5934], ["I", "8f", 0.1987, 0.0629, 0.7713]], "relaxed_in": "r²SCAN+rVV10", "starting_structure": "a guess, made by putting other elements into another crystal's structure, with its cell estimated from like compounds, by learned potentials and a fit to DFT's volumes"}, "values": {"filled_shells": {"Cm 6d": {"electrons_per_atom": 2.1, "centre_eV": null, "lower_mark_eV": null, "upper_mark_eV": -0.3}, "Cm 5f": {"electrons_per_atom": 7.3, "centre_eV": -4.25, "lower_mark_eV": -4.7, "upper_mark_eV": -3.6}, "I 5p": {"electrons_per_atom": 5.4, "centre_eV": -4.66, "lower_mark_eV": -6.0, "upper_mark_eV": -3.5}}, "shares_within_0.3_eV_of_the_valence_band_top_percent": {"Cm 6d": 45, "Cm 5f": 39, "I 5p": 5, "Sr 4d": 2, "the rest": 9}, "shares_within_0.3_eV_of_the_conduction_band_bottom_percent": {"Cm 5f": 89, "Cm 6d": 4, "Sr 4d": 2, "I 5p": 1, "the rest": 4}, "shares_of_the_highest_filled_state_percent": {"Cm 5f": 55, "Cm 6d": 32, "I 5p": 3, "Sr 4d": 2, "the rest": 9}, "shares_of_the_lowest_empty_state_percent": {"Cm 5f": 96, "Sr 4d": 1, "I 5p": 1, "the rest": 2}}, "ground_state": {"method": "r²SCAN+rVV10", "program": "our DFT code", "energy_above_hull_meV_per_atom": 37, "magnetic_order": "antiferromagnetic"}, "notes_on_the_results": {"notes": ["Part of Cm 6d lies far down, among the s bands, which pull its lower mark down to −12.8 eV, and can pull its centre too, which comes out at −4.38 eV, so neither is given as a value.", "The remaining notes are on the crystal's structure and ground state.", "At its size, the gap in r²SCAN+rVV10 is typically 20 to 40% too narrow, by our tests, and can be under half the real one."]}, "run_times": {"this_property": ["Our DFT code, r²SCAN+rVV10 single point with density of states, 2 runs (24 atoms, 60 k-points, 224-point k-mesh for the density of states, spin-polarised): 6.1 to 16 min each on 16 vCPUs.", "Of these, the runs added for the analysis of the shells (methods run: r²SCAN+rVV10) used 4.2 vCPU-hours.", "Of these, the runs added for the analysis of the band edges (methods run: r²SCAN+rVV10) used 97 vCPU-minutes.", "A calculation may also rest on runs that weren't added for it."]}}